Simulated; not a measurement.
{"formula": "BaSrZnAs2", "space_group": "Cmc2_1", "property": "Seebeck coefficient against doping and temperature", "of": {"carriers": "electrons"}, "method": {"name": "Boltzmann equation at a constant relaxation time, on HSE06's bands with spin–orbit coupling, as our own script fitted them to its levels and r²SCAN's", "program": "The DFT code and BoltzTraP2 26.3.1", "known_error": "In our tests on 16 doped crystals with gaps under 1 eV in r²SCAN, it missed 66 measured coefficients by 20 μV/K in the median, and nine in ten by under 70. Our checks add no k-points between the lines that a note describes, so a value can occasionally be off by several times what they show, above all where many bands cross near an edge, as in a supercell."}, "notes": ["Each mass is that of one parabolic band with as many electrons and the same conductivity or Seebeck coefficient.", "The values without an axis are for grains of all orientations side by side.", "While one sign of carrier conducts, the coefficient depends on how the relaxation time changes with energy, and not on its length. The second set of values has scattering in proportion to the density of states, which in doped crystals missed measurements by more, nearly always falling short, and sometimes had the wrong sign.", "The highest power factor is sought among the dopings of 10¹⁷ to 10²¹ per cm³ that give the coefficient the carriers' own sign, and leave the Fermi level within 0.5 eV of the gap.", "Doping only moves the Fermi level in the static crystal's bands, which is crude at 10²¹ per cm³. Phonon drag and polarons are left out, and whether the crystal can be so doped or so heated isn't calculated."], "caution": "Some of these results are doubtful; see the notes after them.", "values": {"net_doping_per_cm3": [1e+18, 1e+19, 1e+20, 1e+21], "seebeck_coefficient_microvolt_per_K": {"300 K": [-394, -210, -72, null], "600 K": [-495, -301, -128, null], "900 K": [-548, -355, -171, null]}, "seebeck_coefficient_with_scattering_by_density_of_states_microvolt_per_K": {"300 K": [-290, -132, -41, null], "600 K": [-417, -229, -84, null], "900 K": [-482, -289, -118, null]}, "seebeck_coefficient_by_axis_microvolt_per_K": {"a": {"300 K": [-413, -224, -79, null], "600 K": [-510, -314, -138, null], "900 K": [-562, -368, -182, null]}, "b": {"300 K": [-360, -178, -21, null], "600 K": [-442, -246, -64, null], "900 K": [-488, -297, -119, null]}, "c": {"300 K": [-380, -202, -73, null], "600 K": [-490, -296, -123, null], "900 K": [-538, -345, -159, null]}}, "conductivity_over_relaxation_time_1e18_per_ohm_m_s": {"300 K": [0.11, 1.0, 8.2, null], "600 K": [0.089, 0.87, 7.6, null], "900 K": [0.078, 0.77, 7.0, null]}, "conductivity_over_relaxation_time_by_axis_1e18_per_ohm_m_s": {"a": {"300 K": [0.16, 1.6, 15, null], "600 K": [0.15, 1.5, 14, null], "900 K": [0.14, 1.4, 14, null]}, "b": {"300 K": [0.056, 0.48, 2.3, null], "600 K": [0.033, 0.31, 1.8, null], "900 K": [0.022, 0.21, 1.4, null]}, "c": {"300 K": [0.1, 0.92, 7.2, null], "600 K": [0.079, 0.77, 6.6, null], "900 K": [0.068, 0.66, 5.9, null]}}, "undoped_seebeck_coefficient_microvolt_per_K": {"600 K": -275, "900 K": -199}, "undoped_seebeck_coefficient_with_scattering_by_density_of_states_microvolt_per_K": {"600 K": -410, "900 K": -343}, "undoped_seebeck_coefficient_by_axis_microvolt_per_K": {"a": {"600 K": -305, "900 K": -274}, "b": {"600 K": 8, "900 K": 101}, "c": {"600 K": -369, "900 K": -180}}, "undoped_conductivity_over_relaxation_time_1e18_per_ohm_m_s": {"600 K": 0.00011, "900 K": 0.0069}, "undoped_conductivity_over_relaxation_time_by_axis_1e18_per_ohm_m_s": {"a": {"600 K": 0.00018, "900 K": 0.012}, "b": {"600 K": 4.8e-05, "900 K": 0.0027}, "c": {"600 K": 8.8e-05, "900 K": 0.006}}, "undoped_carriers_of_each_sign_per_cm3": {"600 K": 750000000000000.0, "900 K": 5.7e+16}, "fermi_level_above_the_conduction_band_bottom_eV": {"300 K": [-0.04, 0.03, 0.15, null], "600 K": [-0.16, -0.03, 0.13, null], "900 K": [-0.3, -0.12, 0.1, null]}, "conductivity_mass_in_electron_masses": {"300 K": [0.26, 0.28, 0.34, null], "600 K": [0.32, 0.32, 0.37, null], "900 K": [0.36, 0.37, 0.4, null]}, "seebeck_mass_in_electron_masses": {"300 K": [0.46, 0.49, 0.53, null], "600 K": [0.51, 0.51, 0.53, null], "900 K": [0.52, 0.52, 0.53, null]}, "highest_power_factor_over_relaxation_time_1e10_W_per_m_K2_s": {"300 K": 5.2, "600 K": 13, "900 K": 21}, "doping_at_that_power_factor_per_cm3": {"300 K": 3e+19, "600 K": 7e+19, "900 K": 1e+20}, "seebeck_coefficient_at_that_power_factor_microvolt_per_K": {"300 K": -132, "600 K": -153, "900 K": -155}, "gap_of_these_bands_eV": 1.08}, "structure": {"cell": {"a": 4.407, "b": 17.105, "c": 7.53}, "sites": [["Ba", "4a", 0, 0.2059, 0], ["Sr", "4a", 0, 0.0292, 0.3151], ["Zn", "4a", 0, 0.4111, 0.1651], ["As", "4a", 0, 0.1594, 0.5867], ["As", "4a", 0, 0.4416, 0.5227]], "relaxed_in": "r²SCAN+rVV10", "starting_structure": "a guess, made by putting other elements into another crystal's structure, and relaxing or resizing it with learned potentials"}, "ground_state": {"method": "r²SCAN+rVV10", "program": "dft", "energy_above_hull_meV_per_atom": 0, "magnetic_order": "none"}, "notes_on_the_results": {"notes": ["The bands are r²SCAN's, corrected by a fit to HSE06's own levels at 42 k-points. Near the edges the fit misses a point that is left out of it by about 2 meV, on average.", "The bands have a gap of 1.08 eV, against a gap of 0.82 eV in r²SCAN with spin–orbit coupling.", "Within 0.3 eV of their bottom, the conduction bands have minima at Γ (one valley) and at the zone-boundary point k = (0, 1, 0) (one valley, 0.02 eV higher). Here k is in the reciprocal axes of the conventional cell. Valleys with a barrier of under 15 meV between them count as one. Where two bands cross, the interpolation can make the crossing look like a valley.", "The sums count the calculated bands' states within 1.2 eV of the band edges, with BoltzTraP2's limit on the Fermi function's argument (fd._FD_XMAX) set to 60. For the second set, our script finds the mean squared velocity at each energy in bins of 0.005 meV, on up to eight randomly shifted k-meshes.", "BoltzTraP2 interpolated the bands from 296 k-points that symmetry leaves distinct, and misses further points near the edges by about 1 meV. The crystal's lattice planes lie up to 8.6 Å apart, so each k-point near a band edge was put on a line of 16 across the zone, at right angles to those planes. As a check, the sums were repeated with lines of half as many, and with a Fourier series that is smoother from one line to the next, each time with other random shifts. That changes the given tables of Seebeck coefficients and conductivities by 2% or less, with a coefficient's size taken as at least 86 μV/K and at most 500.", "The undoped values hang on the gap, and the coefficient above all on the assumption that electrons and holes have the same relaxation time. At 600 and 900 K they hold only for a perfect crystal, since a real one's defects can outnumber so few carriers. At 300 K so few carriers cross the gap that they aren't given.", "A null Seebeck coefficient at one doping is where the Fermi level would lie over 0.5 eV beyond the gap, which wasn't calculated.", "The remaining notes are on the crystal's structure and ground state.", "At its size, the gap in r²SCAN+rVV10 is typically 20 to 40% too narrow, by our tests, and can be under half the real one."]}, "run_times": {"this_property": ["r²SCAN single point, 2 runs (10 atoms): 12 s (45 k-points) and 23 s (160 k-points) on 4 vCPUs (AMD EPYC).", "r²SCAN single point with band energies (10 atoms, 80 k-points, bands at 83 k-points): 16 s on 16 vCPUs (AMD EPYC).", "r²SCAN single point with band energies (10 atoms, 80 k-points, bands at 4 k-points): 13 s on 4 vCPUs (AMD EPYC).", "r²SCAN+SOC single point with band energies, 7 runs (10 atoms, 80 k-points): from 15 s (bands at 4 k-points) to 49 s (bands at 61 k-points) on 16 vCPUs (AMD EPYC), summing to 3.3 min.", "Gaussian-process model of a hybrid's correction to the bands, 3 runs: 1 to 2 s each on 4 vCPUs (AMD EPYC), summing to 5 s.", "HSE06+SOC single point with band energies, 4 runs (10 atoms, 36 k-points, light settings): from 95 s to 1.8 min (both of those: bands at 6 k-points) on 32 vCPUs (AMD EPYC), summing to 6.8 min.", "r²SCAN+SOC single point with band energies, 2 runs (10 atoms, 80 k-points, bands at 77 k-points): 2.5 min each on 16 vCPUs (Intel Xeon).", "BoltzTraP2, band interpolation and Boltzmann transport, 3 runs (10 atoms, 16 bands): from 34 s to 47 s (both of those: 296 irreducible k-points) on 4 vCPUs (AMD EPYC), summing to 1.9 min.", "BoltzTraP2, band interpolation and search for valleys (10 atoms, 16 bands, 148 irreducible k-points): 11 s on 4 vCPUs (AMD EPYC).", "Together these used 6.1 vCPU-hours."]}}